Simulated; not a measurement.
{"material": "P4₂/nmc ZrO₂(001) on Fm-3m MgO(100)", "family": "junctions of semiconductors and insulators", "design": {"substrate": "MgO", "film": "ZrO2 P4_2/nmc", "fit": 1}, "method": "One abrupt interface between two stoichiometric slabs in vacuum, at 0 K, with the film strained to the substrate. Indices are on the axes of each space group's standard setting. Each crystal was relaxed beforehand in r²SCAN+rVV10 in VASP. The learned potential PET-MAD ranked its faces and endings, and with D3 chose the arrangement, and but for magnetic metals and some other magnets set the film's thinning and inner displacements and each slab's far face, which DFT holds as they are. r²SCAN+rVV10 in our DFT code (PAW, 480 eV, dipole correction) relaxed up to 6 Å on each side of the interface, and the same atoms of each slab alone, for up to three pairs of endings. The values are those of the pair with the highest work of separation less the cost of its two cuts, which is the potential's less what the bare slabs gain in DFT. Band edges are those of the unstrained bulk crystals in HSE06, plus any spin–orbit shift from r²SCAN in VASP, lined up by the atoms' potentials in each slab's middle, and followed to the interface along any field there.", "check_against_measurements": {"summary": "The valence offsets were compared with published measurements on 103 pairs, whatever face was measured, and the conduction offsets on 40, many of them derived from measured gaps. They were 0.91 and 0.93 eV off (root mean square). Half of the valence offsets were within 0.38 eV, but 19 missed by over 1 eV, and the worst by 3.9 eV. Sorted afterwards, those with a face that is said to be made neutral by a partly filled plane, or with a warning of a field, did no better than predicting no change, and those with a gap of over 6 eV were about 1.2 eV off. The work and the dipole are unchecked. About a fifth of the library was added after this comparison: most of its magnets, ordered alloys and semimetals, every crystal of over 24 atoms, and those with Pr, Nd or a noble gas.", "properties": {"valence offset": {"bar": "missed, with a mean error in a change of 0.92 eV, against a bar of 0.35 and 1.76 for predicting no change", "least_change_taken_as_resolved": "0.95 eV"}, "conduction offset": {"bar": "missed, with a mean error in a change of 0.70 eV, against a bar of 0.35 and 1.42 for predicting no change", "least_change_taken_as_resolved": "0.95 eV"}}}, "known_limit": "Our DFT code often warns that a k-mesh, which is shifted off Γ, lacks the crystal's symmetry. For 107 bulk crystals with that warning, the HSE06 gaps were within 0.1 eV of VASP's. Its effect on the slabs is untested.", "warnings": ["Nothing tests how far the two crystals would react in time, or whether this interface could be grown. Other faces, endings or oxygen contents can give very different values."], "caution": "Some of these results are doubtful; see the notes after them.", "substrate": {"formula": "MgO", "space_group": "Fm-3m", "lattice_lengths_A": [4.185, 4.185, 4.185], "face": "(100)", "cells_in_the_ending": 1, "outer_planes_before_relaxing": "MgO, MgO at 2.1 Å", "on_the_relaxed_bare_face": "each element's outermost atom lies at a depth of 0.0 Å for O and 0.0 Å for Mg", "hse06_gap_eV": 6.69, "r2scan_rvv10_gap_without_spin_orbit_coupling_eV": 5.78, "spin_orbit_coupling_included": false, "bare_ionisation_energy_eV": 6.3, "bare_electron_affinity_eV": -0.39}, "film": {"formula": "ZrO2", "space_group": "P4_2/nmc", "lattice_lengths_A": [3.596, 3.596, 5.201], "face": "(001)", "cells_in_the_ending": 1, "outer_planes_before_relaxing": "O, Zr at 1.0 Å, O at 2.1 Å, O at 2.6 Å", "on_the_relaxed_bare_face": "each element's outermost atom lies at a depth of 0.0 Å for O and 0.8 Å for Zr", "note": "The lattice lengths are the unstrained crystal's, and the bare levels the strained film's.", "hse06_gap_eV": 5.69, "r2scan_rvv10_gap_without_spin_orbit_coupling_eV": 4.58, "spin_orbit_coupling_included": true, "bare_ionisation_energy_eV": 8.48, "bare_electron_affinity_eV": 2.79}, "fit": "5 cells of ZrO₂(001) on 8 of MgO(100), with [2-10] along [001], in 70.0 Å² and 249 atoms; the film is strained by +4.1% and +4.1% in the plane and −1.4% along its normal", "values": {"valence_offset_eV": -1.14, "conduction_offset_eV": -2.14, "work_of_separation_J_per_m2": 0.92, "shortest_distance_across_A": 2.01, "interface_dipole_eV": 1.05, "alignment": "staggered (type II), with the lower conduction edge in ZrO₂ and the higher valence edge in MgO"}, "standard_errors": {}, "definitions": {"valence_offset_eV": "The film's valence edge less the substrate's.", "conduction_offset_eV": "The film's conduction edge less the substrate's.", "work_of_separation_J_per_m2": "The energy to part the interface into two relaxed slabs, with the film still strained.", "shortest_distance_across_A": "The shortest distance between an atom of the substrate and one of the film.", "interface_dipole_eV": "How far joining raises the film's levels against the substrate's, from where a common vacuum level puts them."}, "search": ["the learned potential PET-MAD, with D3's dispersion, relaxed 32 placings, and has a work of separation of 1.12 J/m² for this one", "MgO ends, before relaxing and in one cell of its face, in MgO, MgO at 2.1 Å", "ZrO₂ ends, before relaxing and in one cell of its face, in O, Zr at 1.0 Å, O at 2.1 Å, O at 2.6 Å"], "other_endings": [], "bonding": "shortest distance across 2.01 Å (Zr–O, the film's atom first); contacts within 1.17 times their covalent radii and 0.7 Å of both atoms' shortest: Zr–O 2.9 per nm² at 2.01–2.51 Å, O–Mg 7.1 per nm² at 2.02–2.21 Å, Zr–Mg 1.4 per nm² at 3.67 Å", "structure": {"cell_A": [[5.918, 5.918, 0.0], [-5.918, 5.918, 0.0], [0.0, 0.0, 50.4]], "symbols": "Mg O Mg O Mg O Mg O Mg O Mg O Mg O Mg O Mg O Mg O Mg O Mg O Mg O Mg O Mg O Mg O Mg O Mg O Mg O Mg O Mg O Mg O Mg O Mg O Mg O Mg O Mg O Mg O Mg O Mg O Mg O Mg O Mg O Mg O Mg O Mg O Mg O Mg O Mg O Mg O Mg O Mg O Mg O Mg O Mg O Mg O Mg O Mg O Mg O Mg O Mg O Mg O Mg O Mg O Mg O Mg O Mg O Mg O Mg O Mg O Mg O Mg O Mg O Mg O Mg O Mg O Mg O Mg O Mg O Mg O Mg O Mg O O Zr O O Zr O O Zr O O Zr O O Zr O O Zr O O Zr O O Zr O O Zr O O Zr O O Zr O O Zr O O Zr O O Zr O O Zr O O Zr O O Zr O O Zr O O Zr O O Zr O O Zr O O Zr O O Zr O O Zr O O Zr O O Zr O O Zr O O Zr O O Zr O O Zr O O Zr O O Zr O O Zr O O Zr O O Zr O", "substrate_atoms": 144, "positions_from_the_learned_potential_A": [[2.96, 8.88, 6.94], [-1.48, 4.44, 6.92], [-1.48, 4.44, 9.03], [2.96, 8.88, 9.05], [-0.0, 5.92, 11.12], [-1.48, 4.44, 11.14], [-1.48, 4.44, 13.22], [-2.96, 5.92, 13.22], [-2.96, 2.96, 15.31], [-1.48, 4.44, 15.31], [-1.48, 4.44, 17.41], [-0.0, 2.96, 17.41], [-2.96, 2.97, 19.5], [-1.47, 4.43, 19.48], [-1.48, 4.46, 21.59], [-2.9, 2.93, 21.57], [-2.97, 3.04, 23.63], [-1.43, 4.5, 23.59], [-2.96, 5.92, 6.94], [-1.48, 7.4, 6.92], [-1.48, 7.4, 9.03], [-2.96, 5.92, 9.05], [-0.0, 8.88, 11.12], [-1.48, 7.4, 11.14], [-1.48, 7.4, 13.22], [2.96, 2.96, 13.22], [-2.96, 5.92, 15.31], [-1.48, 7.4, 15.31], [-1.48, 7.4, 17.41], [-0.0, 5.92, 17.41], [-2.97, 5.93, 19.52], [-1.49, 7.4, 19.47], [-1.51, 7.42, 21.59], [-2.98, 5.92, 21.56], [-2.87, 5.9, 23.83], [-1.49, 7.4, 23.57], [5.92, 5.92, 6.94], [1.48, 1.48, 6.92], [1.48, 1.48, 9.03], [5.92, 5.92, 9.05], [2.96, 2.96, 11.12], [1.48, 1.48, 11.14], [1.48, 1.48, 13.22], [0.0, 2.96, 13.22], [0.0, 0.0, 15.31], [1.48, 1.48, 15.31], [1.48, 1.48, 17.41], [-2.96, 5.92, 17.41], [0.01, 11.82, 19.52], [1.47, 1.48, 19.48], [-4.44, 7.38, 21.7], [5.89, 5.94, 21.64], [0.11, 11.66, 23.92], [1.4, 1.43, 23.82], [-0.0, 2.96, 6.94], [1.48, 4.44, 6.92], [1.48, 4.44, 9.03], [-0.0, 2.96, 9.05], [2.96, 5.92, 11.12], [1.48, 4.44, 11.14], [1.48, 4.44, 13.22], [0.0, 5.92, 13.22], [-0.0, 2.96, 15.31], [1.48, 4.44, 15.31], [1.48, 4.44, 17.41], [2.96, 2.96, 17.41], [0.02, 2.96, 19.52], [1.48, 4.44, 19.49], [1.5, 4.43, 21.62], [-0.02, 2.92, 21.63], [0.02, 3.07, 23.79], [1.44, 4.47, 23.66], [-0.0, 5.92, 6.94], [1.48, 7.4, 6.92], [1.48, 7.4, 9.03], [-0.0, 5.92, 9.05], [2.96, 8.88, 11.12], [1.48, 7.4, 11.14], [1.48, 7.4, 13.22], [0.0, 8.88, 13.22], [-0.0, 5.92, 15.31], [1.48, 7.4, 15.31], [1.48, 7.4, 17.41], [2.96, 5.92, 17.41], [0.0, 5.92, 19.51], [1.49, 7.4, 19.48], [1.49, 7.41, 21.6], [0.02, 5.92, 21.52], [-0.0, 5.96, 23.57], [1.52, 7.39, 23.61], [-0.0, 8.88, 6.94], [1.48, 10.36, 6.92], [1.48, 10.36, 9.03], [-0.0, 8.88, 9.05], [-2.96, 5.92, 11.12], [1.48, 10.36, 11.14], [-4.44, 4.44, 13.22], [-5.92, 5.92, 13.22], [-0.0, 8.88, 15.31], [-4.44, 4.44, 15.31], [1.48, 10.36, 17.41], [-2.96, 2.96, 17.41], [-0.01, 8.88, 19.52], [1.48, 10.36, 19.49], [1.47, 10.36, 21.63], [0.0, 8.89, 21.56], [-0.01, 8.78, 23.81], [1.53, 10.28, 23.64], [2.96, 2.96, 6.94], [4.44, 4.44, 6.92], [4.44, 4.44, 9.03], [2.96, 2.96, 9.05], [5.92, 5.92, 11.12], [4.44, 4.44, 11.14], [4.44, 4.44, 13.22], [2.96, 5.92, 13.22], [2.96, 2.96, 15.31], [4.44, 4.44, 15.31], [4.44, 4.44, 17.41], [-0.0, 8.88, 17.41], [2.96, 2.96, 19.53], [4.44, 4.45, 19.49], [-1.48, 10.35, 21.69], [2.93, 2.96, 21.59], [-2.97, 8.85, 23.87], [4.43, 4.47, 23.73], [2.96, 5.92, 6.94], [4.44, 7.4, 6.92], [4.44, 7.4, 9.03], [2.96, 5.92, 9.05], [-0.0, 2.96, 11.12], [4.44, 7.4, 11.14], [-1.48, 1.48, 13.22], [-2.96, 2.96, 13.22], [2.96, 5.92, 15.31], [-1.48, 1.48, 15.31], [-1.48, 1.48, 17.41], [-0.0, 0.0, 17.41], [2.96, 5.9, 19.52], [-1.47, 1.48, 19.46], [-1.46, 1.46, 21.47], [3.01, 5.95, 21.62], [2.86, 5.87, 23.83], [-1.51, 2.02, 24.62], [3.57, 8.15, 43.48], [-0.49, 1.62, 42.65], [-0.19, 3.49, 41.87], [2.83, 8.41, 40.74], [-2.79, 4.33, 39.92], [-0.9, 3.97, 39.05], [-3.16, 3.16, 38.13], [-1.28, 2.89, 37.21], [-0.69, 4.66, 36.22], [-3.06, 3.48, 35.64], [-2.47, 5.25, 34.65], [-0.69, 4.66, 33.65], [-3.06, 3.48, 33.07], [-1.28, 2.89, 32.08], [-1.02, 4.74, 31.08], [-3.53, 3.66, 30.28], [-3.06, 5.56, 29.53], [-1.5, 4.9, 28.4], [2.26, 8.86, 27.43], [3.82, 7.76, 26.59], [-2.56, 6.09, 25.87], [-4.72, 6.97, 43.48], [-2.86, 6.35, 42.65], [-2.56, 8.23, 41.87], [0.46, 1.31, 40.74], [0.76, 3.15, 39.92], [2.65, 2.79, 39.05], [0.39, 1.98, 38.13], [-3.65, 7.62, 37.21], [2.86, 3.48, 36.22], [0.49, 2.29, 35.64], [1.08, 4.07, 34.65], [2.86, 3.48, 33.65], [0.49, 2.3, 33.07], [-3.65, 7.62, 32.08], [2.71, 3.52, 31.17], [-0.1, 2.46, 30.25], [0.23, 4.36, 29.35], [2.08, 3.65, 28.74], [-0.28, 1.83, 27.5], [-4.26, 7.0, 26.62], [2.21, 2.95, 25.91], [2.39, 4.6, 43.48], [-1.68, 9.91, 42.65], [4.55, 5.86, 41.87], [1.64, 4.86, 40.74], [1.95, 6.7, 39.92], [3.83, 6.34, 39.05], [1.57, 5.53, 38.13], [3.45, 5.25, 37.21], [4.04, 7.03, 36.22], [1.68, 5.84, 35.64], [2.27, 7.62, 34.65], [4.05, 7.03, 33.65], [1.68, 5.85, 33.07], [3.45, 5.25, 32.08], [3.72, 7.12, 31.05], [1.11, 5.96, 30.27], [1.78, 7.79, 29.46], [3.39, 6.73, 28.48], [0.7, 5.47, 27.41], [2.52, 4.58, 26.95], [3.01, 6.13, 25.82], [0.02, 9.34, 43.48], [1.87, 8.72, 42.65], [-3.74, 4.68, 41.87], [-0.72, 9.6, 40.74], [5.5, 5.51, 39.92], [-4.45, 5.16, 39.05], [-0.79, 10.27, 38.13], [1.08, 9.99, 37.21], [-4.24, 5.84, 36.22], [-0.69, 10.58, 35.64], [-0.1, 0.52, 34.65], [-4.24, 5.85, 33.65], [-0.69, 10.58, 33.07], [1.08, 9.99, 32.08], [-4.56, 6.0, 31.07], [-1.11, 10.71, 30.35], [-0.68, 0.68, 29.4], [-4.81, 5.64, 28.4], [-1.49, 10.15, 27.73], [0.39, 9.74, 27.01], [-5.44, 5.49, 25.89], [-1.17, 5.79, 43.48], [0.69, 5.17, 42.65], [1.0, 7.04, 41.87], [-1.91, 6.05, 40.74], [-1.61, 7.88, 39.92], [0.28, 7.52, 39.05], [-1.98, 6.72, 38.13], [-0.1, 6.44, 37.21], [0.49, 8.21, 36.22], [-1.87, 7.03, 35.64], [-1.28, 8.8, 34.65], [0.5, 8.21, 33.65], [-1.87, 7.03, 33.07], [-0.1, 6.44, 32.08], [0.4, 8.26, 31.14], [-2.21, 7.14, 30.53], [-1.99, 8.97, 29.49], [-0.09, 8.1, 28.55], [-2.68, 7.29, 28.09], [-0.99, 6.65, 27.04], [-0.22, 8.21, 25.88]], "relaxed_positions_A": [[2.96, 8.88, 6.94], [-1.48, 4.44, 6.92], [-1.48, 4.44, 9.03], [2.96, 8.88, 9.05], [-0.0, 5.92, 11.12], [-1.48, 4.44, 11.14], [-1.48, 4.44, 13.22], [-2.96, 5.92, 13.22], [-2.96, 2.96, 15.31], [-1.48, 4.44, 15.31], [-1.48, 4.44, 17.41], [0.0, 2.96, 17.41], [-2.96, 2.97, 19.49], [-1.48, 4.43, 19.5], [-1.48, 4.46, 21.6], [-2.9, 2.93, 21.6], [-2.98, 3.04, 23.64], [-1.44, 4.5, 23.61], [-2.96, 5.92, 6.94], [-1.48, 7.4, 6.92], [-1.48, 7.4, 9.03], [-2.96, 5.92, 9.05], [-0.0, 8.88, 11.12], [-1.48, 7.4, 11.14], [-1.48, 7.4, 13.22], [2.96, 2.96, 13.22], [-2.96, 5.92, 15.31], [-1.48, 7.4, 15.31], [-1.48, 7.4, 17.41], [0.0, 5.92, 17.41], [-2.97, 5.92, 19.52], [-1.49, 7.4, 19.5], [-1.51, 7.42, 21.6], [-2.99, 5.92, 21.6], [-2.87, 5.89, 23.82], [-1.49, 7.4, 23.6], [5.92, 5.92, 6.94], [1.48, 1.48, 6.92], [1.48, 1.48, 9.03], [5.92, 5.92, 9.05], [2.96, 2.96, 11.12], [1.48, 1.48, 11.14], [1.48, 1.48, 13.22], [0.0, 2.96, 13.22], [0.0, 0.0, 15.31], [1.48, 1.48, 15.31], [1.48, 1.48, 17.41], [-2.96, 5.92, 17.41], [0.01, 11.82, 19.5], [1.47, 1.48, 19.52], [-4.44, 7.38, 21.66], [5.9, 5.95, 21.7], [0.1, 11.64, 23.91], [1.4, 1.42, 24.01], [-0.0, 2.96, 6.94], [1.48, 4.44, 6.92], [1.48, 4.44, 9.03], [-0.0, 2.96, 9.05], [2.96, 5.92, 11.12], [1.48, 4.44, 11.14], [1.48, 4.44, 13.22], [0.0, 5.92, 13.22], [0.0, 2.96, 15.31], [1.48, 4.44, 15.31], [1.48, 4.44, 17.41], [2.96, 2.96, 17.41], [0.01, 2.96, 19.5], [1.48, 4.43, 19.52], [1.49, 4.43, 21.63], [-0.02, 2.91, 21.67], [0.01, 3.08, 23.8], [1.44, 4.47, 23.7], [-0.0, 5.92, 6.94], [1.48, 7.4, 6.92], [1.48, 7.4, 9.03], [-0.0, 5.92, 9.05], [2.96, 8.88, 11.12], [1.48, 7.4, 11.14], [1.48, 7.4, 13.22], [0.0, 8.88, 13.22], [0.0, 5.92, 15.31], [1.48, 7.4, 15.31], [1.48, 7.4, 17.41], [2.96, 5.92, 17.41], [0.0, 5.93, 19.5], [1.49, 7.4, 19.5], [1.49, 7.41, 21.6], [0.02, 5.92, 21.54], [-0.0, 5.96, 23.58], [1.53, 7.39, 23.64], [-0.0, 8.88, 6.94], [1.48, 10.36, 6.92], [1.48, 10.36, 9.03], [-0.0, 8.88, 9.05], [-2.96, 5.92, 11.12], [1.48, 10.36, 11.14], [-4.44, 4.44, 13.22], [-5.92, 5.92, 13.22], [0.0, 8.88, 15.31], [-4.44, 4.44, 15.31], [1.48, 10.36, 17.41], [-2.96, 2.96, 17.41], [-0.01, 8.88, 19.52], [1.48, 10.36, 19.51], [1.47, 10.36, 21.63], [-0.0, 8.89, 21.59], [-0.01, 8.78, 23.8], [1.52, 10.28, 23.68], [2.96, 2.96, 6.94], [4.44, 4.44, 6.92], [4.44, 4.44, 9.03], [2.96, 2.96, 9.05], [5.92, 5.92, 11.12], [4.44, 4.44, 11.14], [4.44, 4.44, 13.22], [2.96, 5.92, 13.22], [2.96, 2.96, 15.31], [4.44, 4.44, 15.31], [4.44, 4.44, 17.41], [0.0, 8.88, 17.41], [2.96, 2.96, 19.52], [4.44, 4.45, 19.52], [-1.48, 10.35, 21.69], [2.92, 2.96, 21.64], [-2.96, 8.87, 23.87], [4.42, 4.47, 23.75], [2.96, 5.92, 6.94], [4.44, 7.4, 6.92], [4.44, 7.4, 9.03], [2.96, 5.92, 9.05], [-0.0, 2.96, 11.12], [4.44, 7.4, 11.14], [-1.48, 1.48, 13.22], [-2.96, 2.96, 13.22], [2.96, 5.92, 15.31], [-1.48, 1.48, 15.31], [-1.48, 1.48, 17.41], [0.0, 0.0, 17.41], [2.96, 5.91, 19.5], [-1.47, 1.47, 19.48], [-1.46, 1.46, 21.47], [3.0, 5.95, 21.65], [2.86, 5.86, 23.83], [-1.52, 2.07, 24.68], [3.65, 8.11, 43.48], [-0.41, 1.58, 42.66], [-0.11, 3.45, 41.87], [2.91, 8.37, 40.74], [-2.71, 4.29, 39.93], [-0.82, 3.93, 39.05], [-3.08, 3.12, 38.13], [-1.2, 2.85, 37.22], [-0.61, 4.62, 36.22], [-2.98, 3.44, 35.64], [-2.39, 5.21, 34.65], [-0.61, 4.62, 33.66], [-2.98, 3.44, 33.08], [-1.2, 2.85, 32.09], [-0.93, 4.7, 31.13], [-3.51, 3.65, 30.28], [-3.11, 5.57, 29.48], [-1.52, 4.91, 28.43], [2.21, 8.88, 27.45], [3.81, 7.81, 26.6], [-2.59, 6.06, 25.89], [-4.64, 6.93, 43.48], [-2.78, 6.31, 42.66], [-2.47, 8.19, 41.87], [0.54, 1.27, 40.74], [0.84, 3.11, 39.93], [2.73, 2.75, 39.05], [0.47, 1.94, 38.13], [-3.57, 7.58, 37.22], [2.94, 3.44, 36.22], [0.57, 2.25, 35.64], [1.17, 4.03, 34.65], [2.94, 3.44, 33.66], [0.57, 2.26, 33.08], [-3.57, 7.58, 32.09], [2.73, 3.5, 31.19], [-0.07, 2.44, 30.25], [0.23, 4.35, 29.35], [2.07, 3.68, 28.74], [-0.29, 1.86, 27.52], [-4.29, 7.04, 26.49], [2.27, 2.99, 25.93], [2.47, 4.56, 43.48], [-1.6, 9.87, 42.66], [4.63, 5.82, 41.87], [1.72, 4.82, 40.74], [2.03, 6.66, 39.93], [3.91, 6.3, 39.05], [1.66, 5.49, 38.13], [3.53, 5.21, 37.22], [4.12, 6.99, 36.22], [1.76, 5.8, 35.64], [2.35, 7.58, 34.65], [4.13, 6.99, 33.66], [1.76, 5.81, 33.08], [3.53, 5.21, 32.09], [3.8, 7.08, 31.09], [1.12, 5.96, 30.27], [1.74, 7.81, 29.43], [3.36, 6.77, 28.5], [0.67, 5.49, 27.42], [2.5, 4.63, 26.95], [3.03, 6.16, 25.84], [0.1, 9.3, 43.48], [1.95, 8.68, 42.66], [-3.66, 4.64, 41.87], [-0.64, 9.56, 40.74], [5.58, 5.47, 39.93], [-4.37, 5.12, 39.05], [-0.71, 10.23, 38.13], [1.17, 9.95, 37.22], [-4.16, 5.8, 36.22], [-0.61, 10.54, 35.64], [-0.02, 0.48, 34.65], [-4.16, 5.81, 33.66], [-0.61, 10.54, 33.08], [1.17, 9.95, 32.09], [-4.5, 5.96, 31.11], [-1.11, 10.68, 30.36], [-0.7, 0.67, 29.37], [-4.86, 5.63, 28.4], [-1.51, 10.19, 27.76], [0.36, 9.77, 27.0], [-5.52, 5.51, 25.89], [-1.08, 5.75, 43.48], [0.77, 5.13, 42.66], [1.08, 7.0, 41.87], [-1.83, 6.01, 40.74], [-1.52, 7.84, 39.93], [0.36, 7.48, 39.05], [-1.9, 6.68, 38.13], [-0.02, 6.4, 37.22], [0.57, 8.17, 36.22], [-1.79, 6.99, 35.64], [-1.2, 8.76, 34.65], [0.58, 8.17, 33.66], [-1.79, 6.99, 33.08], [-0.02, 6.4, 32.09], [0.44, 8.24, 31.17], [-2.21, 7.13, 30.52], [-2.02, 8.97, 29.47], [-0.14, 8.12, 28.57], [-2.73, 7.3, 28.07], [-1.03, 6.67, 27.03], [-0.27, 8.23, 25.92]], "largest_force_eV_per_A": 0.059}, "notes_on_the_results": {"warnings": ["In the slab of ZrO₂, the elements' potentials have shifted from the bulk's by amounts that differ by 0.28 eV, and their mean places its edges.", "The joined cell has rearranged, moving an atom of O in ZrO₂ by 2.4 Å, and another search could end elsewhere.", "The crystals have begun to react or mix, and the values include that. These atoms have lost at least half of their shortest bonds to their own crystal, and are bonded to the other: 1 O of MgO (from Mg to Zr).", "Alone, the slab of ZrO₂ has rearranged, moving an atom of Zr by 1.5 Å. Its bare levels are that slab's, and the work is measured against it.", "In the joined cell, through much of the slab of ZrO₂, some distances between neighbours have changed by about 0.6 Å beyond any strain, so it may no longer have the structure that is named."]}, "run_times": ["structure search with the learned potential PET-MAD and D3 (249 atoms): 754 s on 16 vCPUs (AMD EPYC).", "r²SCAN+rVV10 potentials and edges of a bulk crystal in our DFT code, 2 runs (2 to 6 atoms): 4 to 6 s each on 16 vCPUs (AMD EPYC, Intel Xeon).", "HSE06 band edges of a bulk crystal in our DFT code, 2 runs (2 to 6 atoms): 4 to 6 s each on 16 vCPUs (AMD EPYC).", "r²SCAN+rVV10 relaxation of a slab in our DFT code, 3 runs (105 to 249 atoms): 72 to 1,213 s each on 16 vCPUs (Intel Xeon).", "r²SCAN+rVV10 single point of a slab in our DFT code, 3 runs (105 to 249 atoms): 48 to 416 s each on 16 vCPUs (AMD EPYC)."]}